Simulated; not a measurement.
{"material": "Pmmn Cu₃Al(100) on R-3m Tl₂O(0001)", "family": "metals on semiconductors and insulators", "design": {"substrate": "Tl2O", "film": "Cu3Al", "fit": 1}, "method": "One abrupt interface between two stoichiometric slabs in vacuum, at 0 K, with the film strained to the substrate. Indices are on the axes of each space group's standard setting. Each crystal was relaxed beforehand in r²SCAN+rVV10 in VASP. The learned potential PET-MAD ranked its faces and endings, and with D3 chose the arrangement, and but for magnetic metals and some other magnets set the film's thinning and inner displacements and each slab's far face, which DFT holds as they are. r²SCAN+rVV10 in our DFT code (PAW, 480 eV, dipole correction) relaxed up to 6 Å on each side of the interface, and the same atoms of each slab alone, for up to three pairs of endings. The values are those of the pair with the highest work of separation less the cost of its two cuts, which is the potential's less what the bare slabs gain in DFT. Band edges are those of the unstrained bulk crystals in HSE06, plus any spin–orbit shift from r²SCAN in VASP, lined up by the atoms' potentials in each slab's middle, and followed to the interface along any field there.", "check_against_measurements": {"summary": "The barriers were compared with published measurements on 249 pairs, whatever face was measured and with a pair's two barriers related by its measured gap, and were 0.45 eV off for electrons and 0.53 for holes (root mean square), with the largest misses on wide gaps. Their differences between two substrates under one metal beat predicting none, though for electrons only narrowly without the gaps of over 5 eV, but those between two metals on one substrate didn't: they were 0.44 eV off against 0.38, though 70% of those measured at 0.2 eV or more had the right sign. The works were compared with those of 62 pairs, mostly from liquid drops on ceramics or glass and then raised by 28% (the median by which the solid metals' calculated surface energies exceed their liquids' measured surface tensions), and were 0.76 J/m² too high on average, most of all on nitrides, SiC and diamond, and their differences were worse than predicting none (1.04 against 0.54 J/m²). The dipole is unchecked. Where two metals' barriers were calculated to differ by 0.65 eV or more, the measured difference was typically a third of that, so a ranking of metals is the calculation's, and may not hold in real contacts. The 25 electron barriers that were calculated at 0.6 eV or less, with 1.5 eV or more for holes, were 0.5 eV too low on average. About a fifth of the library was added after this comparison: most of its magnets, ordered alloys and semimetals, every crystal of over 24 atoms, and those with Pr, Nd or a noble gas. Eleven electron barriers with those metals, seven of them Cr's, were then 0.77 eV off, or 0.43 without Cr on BN, which was 2.2 eV too low. Three more were stopped unfinished.", "properties": {"electron barrier": {"bar": "missed, with an error in a change of substrate of 0.63 eV, against a bar of 0.40 and 1.31 for predicting no change", "least_change_taken_as_resolved": "0.65 eV"}, "hole barrier": {"bar": "missed, with an error in a change of substrate of 0.80 eV, against a bar of 0.40 and 1.71 for predicting no change", "least_change_taken_as_resolved": "0.8 eV"}}, "failed": {"a barrier's change between two metals on one substrate": "an error of 0.44 eV, against a bar of 0.40 and 0.38 for predicting no change", "work of separation": "an error in a change of 1.04 J/m², against a bar of 0.45 and 0.54 for predicting no change"}}, "known_limit": "Against measurements of liquid metals on crystals with a gap, this method's works of separation did worse than predicting no change. They are those of ideal, clean faces, and can be many times the measured ones, above all on diamond, SiC and nitrides. Our DFT code often warns that a k-mesh, which is shifted off Γ, lacks the crystal's symmetry. For 107 bulk crystals with that warning, the HSE06 gaps were within 0.1 eV of VASP's. Its effect on the slabs is untested.", "warnings": ["Nothing tests how far the two crystals would react in time, or whether this interface could be grown. Other faces, endings or oxygen contents can give very different values."], "caution": "Some of these results are doubtful; see the notes after them.", "substrate": {"formula": "Tl2O", "space_group": "R-3m", "lattice_lengths_A": [3.512, 3.512, 38.201], "face": "(0001)", "cells_in_the_ending": 1, "outer_planes_before_relaxing": "Tl, O at 1.5 Å", "on_the_relaxed_bare_face": "each element's outermost atom lies at a depth of 0.0 Å for Tl and 1.5 Å for O", "hse06_gap_eV": 0.96, "r2scan_rvv10_gap_without_spin_orbit_coupling_eV": 0.79, "spin_orbit_coupling_included": true, "bare_ionisation_energy_eV": 5.11, "bare_electron_affinity_eV": 4.15}, "film": {"formula": "Cu3Al", "space_group": "Pmmn", "lattice_lengths_A": [4.175, 5.096, 4.498], "face": "(100)", "cells_in_the_ending": 1, "outer_planes_before_relaxing": "Cu₃Al, Cu₃Al at 2.1 Å", "on_the_relaxed_bare_face": "each element's outermost atom lies at a depth of 0.0 Å for Al and 0.1 Å for Cu", "note": "The lattice lengths are the unstrained crystal's, and the bare levels the strained film's.", "bare_work_function_eV": 4.91}, "fit": "4 cells of Cu₃Al(100) on 9 of Tl₂O(0001), with [01-2] along [1-210], in 96.2 Å² and 204 atoms; the film is strained by +3.4% and +1.4% in the plane and −1.1% along its normal", "values": {"electron_barrier_eV": -0.2, "hole_barrier_eV": 1.16, "work_of_separation_J_per_m2": 0.85, "shortest_distance_across_A": 2.62, "interface_dipole_eV": 0.95}, "standard_errors": {"electron_barrier_eV": 0.2, "hole_barrier_eV": 0.2, "interface_dipole_eV": 0.2, "shortest_distance_across_A": 0.01}, "definitions": {"electron_barrier_eV": "The substrate's conduction edge less the Fermi level.", "hole_barrier_eV": "The Fermi level less the substrate's valence edge.", "work_of_separation_J_per_m2": "The energy to part the interface into two relaxed slabs, with the film still strained.", "shortest_distance_across_A": "The shortest distance between an atom of the substrate and one of the film.", "interface_dipole_eV": "How far joining raises the film's levels against the substrate's, from where a common vacuum level puts them.", "standard_errors": "Rough allowances for tied endings, a field in a slab, charge in r²SCAN's bands or a semimetal's gap on the k-mesh. They aren't statistical, and leave out the method's own error."}, "search": ["the learned potential PET-MAD, with D3's dispersion, relaxed 32 placings of 2 pairs of endings, and has a work of separation of 1.02 J/m² for this one", "Tl₂O ends, before relaxing and in one cell of its face, in Tl, O at 1.5 Å", "Cu₃Al ends, before relaxing and in one cell of its face, in Cu₃Al, Cu₃Al at 2.1 Å"], "other_endings": ["in the same DFT with Tl₂O ending in another arrangement of the same planes, which ranks 0.01 J/m² behind: electron barrier −0.21 eV, hole barrier 1.17 eV, dipole +1.00 eV and work of separation 0.85 J/m², with a bare ionisation energy of 5.08 eV for Tl₂O and Cu–Tl nearest across (its joined cell's furthest atom, of O, moved 0.18 Å; less sure, for charge in r²SCAN's own bands and a negative barrier)", "another pair of endings ties with the first, in this ranking or in the potential's alone, so its values could have come first"], "bonding": "shortest distance across 2.62 Å (Cu–Tl, the film's atom first); contacts within 1.17 times their covalent radii and 0.7 Å of both atoms' shortest: Cu–Tl 15.6 per nm² at 2.62–3.21 Å, Al–Tl 3.1 per nm² at 2.76–3.02 Å", "structure": {"cell_A": [[10.537, 0.0, 0.0], [-5.269, 9.126, 0.0], [0.0, 0.0, 48.0]], "symbols": "Tl O Tl Tl O Tl Tl O Tl Tl O Tl Tl O Tl Tl O Tl Tl O Tl Tl O Tl Tl O Tl Tl O Tl Tl O Tl Tl O Tl Tl O Tl Tl O Tl Tl O Tl Tl O Tl Tl O Tl Tl O Tl Tl O Tl Tl O Tl Tl O Tl Tl O Tl Tl O Tl Tl O Tl Tl O Tl Tl O Tl Tl O Tl Tl O Tl Tl O Tl Tl O Tl Tl O Tl Tl O Tl Tl O Tl Tl O Tl Tl O Tl Tl O Tl Cu Cu Cu Al Cu Cu Cu Al Cu Cu Cu Al Cu Cu Cu Al Cu Cu Cu Al Cu Cu Cu Al Cu Cu Cu Al Cu Cu Cu Al Cu Cu Cu Al Cu Cu Cu Al Cu Cu Cu Al Cu Cu Cu Al Cu Cu Cu Al Cu Cu Cu Al Cu Cu Cu Al Cu Cu Cu Al Cu Cu Cu Al Cu Cu Cu Al Cu Cu Cu Al Cu Cu Cu Al Cu Cu Cu Al Cu Cu Cu Al Cu Cu Cu Al Cu Cu Cu Al", "substrate_atoms": 108, "positions_from_the_learned_potential_A": [[1.76, 1.01, 6.53], [1.75, 3.04, 8.04], [-0.0, 2.03, 9.56], [1.76, 3.04, 12.9], [0.0, 2.03, 14.41], [1.76, 1.01, 15.92], [0.0, 0.0, 19.27], [-0.0, 2.03, 20.78], [1.76, 1.01, 22.3], [-0.02, 2.0, 25.55], [1.75, 1.02, 27.24], [1.68, 3.05, 28.61], [-0.0, 4.05, 6.53], [-0.01, 6.08, 8.04], [-1.76, 5.07, 9.56], [-0.0, 6.08, 12.9], [-1.76, 5.07, 14.41], [-0.0, 4.06, 15.92], [-1.76, 3.04, 19.27], [-1.76, 5.07, 20.78], [0.0, 4.06, 22.3], [-1.8, 5.08, 25.51], [0.02, 4.05, 26.99], [-0.04, 6.07, 28.46], [-1.76, 7.09, 6.53], [-1.76, 9.12, 8.04], [-3.51, 8.11, 9.56], [-1.76, 9.13, 12.9], [-3.51, 8.11, 14.41], [-1.76, 7.1, 15.92], [-3.51, 6.08, 19.27], [-3.51, 8.11, 20.78], [-1.76, 7.1, 22.3], [-3.56, 8.13, 25.62], [-1.78, 7.17, 27.09], [-1.78, 9.12, 28.67], [5.27, 1.01, 6.53], [5.26, 3.04, 8.04], [3.51, 2.03, 9.56], [5.27, 3.04, 12.9], [3.51, 2.03, 14.41], [5.27, 1.01, 15.92], [3.51, 0.0, 19.27], [3.51, 2.03, 20.78], [5.27, 1.01, 22.3], [3.49, 2.04, 25.66], [5.21, 1.03, 27.21], [5.3, 3.04, 28.61], [3.51, 4.05, 6.53], [3.51, 6.08, 8.04], [1.76, 5.07, 9.56], [3.51, 6.08, 12.9], [1.76, 5.07, 14.41], [3.51, 4.06, 15.92], [1.76, 3.04, 19.27], [1.76, 5.07, 20.78], [3.51, 4.06, 22.3], [1.79, 5.07, 25.56], [3.51, 4.04, 27.29], [3.49, 6.09, 28.7], [1.76, 7.09, 6.53], [1.75, 9.12, 8.04], [-0.0, 8.11, 9.56], [1.76, 9.13, 12.9], [0.0, 8.11, 14.41], [1.76, 7.1, 15.92], [0.0, 6.08, 19.27], [-0.0, 8.11, 20.78], [1.76, 7.1, 22.3], [-0.03, 8.14, 25.56], [1.75, 7.1, 27.19], [1.7, 9.07, 28.61], [8.78, 1.01, 6.53], [8.78, 3.04, 8.04], [7.02, 2.03, 9.56], [8.78, 3.04, 12.9], [7.02, 2.03, 14.41], [8.78, 1.01, 15.92], [7.02, 0.0, 19.27], [7.02, 2.03, 20.78], [8.78, 1.01, 22.3], [7.0, 2.0, 25.59], [8.73, 0.98, 27.21], [-1.77, 3.08, 28.57], [7.02, 4.05, 6.53], [7.02, 6.08, 8.04], [5.27, 5.07, 9.56], [7.02, 6.08, 12.9], [5.27, 5.07, 14.41], [7.02, 4.06, 15.92], [5.27, 3.04, 19.27], [5.27, 5.07, 20.78], [7.02, 4.06, 22.3], [5.21, 5.09, 25.62], [6.95, 4.05, 27.06], [7.02, 6.06, 28.59], [5.27, 7.09, 6.53], [5.26, 9.12, 8.04], [3.51, 8.11, 9.56], [5.27, 9.13, 12.9], [3.51, 8.11, 14.41], [5.27, 7.1, 15.92], [3.51, 6.08, 19.27], [3.51, 8.11, 20.78], [5.27, 7.1, 22.3], [3.5, 8.1, 25.6], [5.22, 7.12, 27.31], [10.47, 0.05, 28.63], [0.92, 5.01, 41.38], [0.92, 0.45, 41.39], [2.23, 2.72, 41.39], [-0.4, 2.73, 41.47], [2.24, 1.2, 39.34], [-0.4, 1.21, 39.35], [0.91, 3.48, 39.35], [3.54, 3.49, 39.36], [0.92, 5.01, 37.31], [0.91, 0.44, 37.3], [2.23, 2.73, 37.31], [-0.39, 2.72, 37.3], [2.22, 1.2, 35.27], [-0.4, 1.21, 35.26], [0.91, 3.49, 35.26], [3.54, 3.49, 35.27], [0.93, 4.99, 33.19], [0.92, 0.44, 33.22], [2.22, 2.72, 33.25], [-0.39, 2.71, 33.19], [2.25, 1.21, 31.2], [-0.4, 1.17, 31.14], [0.94, 3.47, 31.16], [3.54, 3.49, 31.27], [-3.03, 7.29, 41.38], [7.51, 2.73, 41.39], [-1.72, 5.0, 41.39], [6.18, 5.01, 41.47], [-1.71, 3.48, 39.34], [6.19, 3.5, 39.35], [-3.04, 5.76, 39.35], [-0.41, 5.77, 39.36], [-3.04, 7.29, 37.31], [7.5, 2.73, 37.3], [-1.72, 5.01, 37.31], [6.19, 5.0, 37.3], [-1.72, 3.49, 35.25], [6.19, 3.5, 35.27], [-3.03, 5.76, 35.26], [-0.41, 5.77, 35.24], [-3.01, 7.28, 33.23], [7.49, 2.75, 33.22], [-1.73, 5.0, 33.2], [6.18, 5.01, 33.19], [-1.72, 3.48, 31.18], [6.15, 3.47, 31.15], [-3.04, 5.78, 31.16], [-0.41, 5.76, 31.2], [4.87, 2.72, 41.38], [-0.39, 7.29, 41.39], [6.19, 0.44, 41.39], [3.55, 0.45, 41.47], [0.92, 8.05, 39.34], [-1.71, 8.06, 39.35], [4.86, 1.2, 39.35], [7.5, 1.21, 39.36], [4.87, 2.73, 37.31], [-0.41, 7.29, 37.3], [6.18, 0.45, 37.31], [3.56, 0.44, 37.3], [0.91, 8.05, 35.26], [-1.71, 8.04, 35.27], [4.87, 1.2, 35.27], [7.5, 1.21, 35.25], [4.88, 2.72, 33.26], [-0.4, 7.31, 33.19], [6.18, 0.45, 33.22], [3.55, 0.45, 33.25], [0.93, 8.07, 31.15], [-1.72, 8.07, 31.18], [4.84, 1.22, 31.2], [7.51, 1.23, 31.23], [8.82, 0.44, 41.38], [3.56, 5.01, 41.39], [4.87, 7.28, 41.39], [2.23, 7.29, 41.47], [4.87, 5.77, 39.34], [2.24, 5.78, 39.35], [3.54, 8.04, 39.35], [-4.36, 8.06, 39.36], [8.82, 0.44, 37.31], [3.55, 5.01, 37.3], [4.86, 7.3, 37.31], [2.24, 7.28, 37.3], [4.87, 5.77, 35.27], [2.22, 5.77, 35.26], [3.55, 8.05, 35.26], [-4.36, 8.05, 35.26], [8.83, 0.44, 33.22], [3.55, 5.03, 33.25], [4.86, 7.29, 33.22], [2.23, 7.29, 33.2], [4.85, 5.77, 31.16], [2.25, 5.78, 31.16], [3.56, 8.04, 31.16], [-4.34, 8.03, 31.24]], "relaxed_positions_A": [[1.76, 1.01, 6.53], [1.75, 3.04, 8.04], [0.0, 2.03, 9.56], [1.76, 3.04, 12.9], [0.0, 2.03, 14.41], [1.76, 1.01, 15.92], [0.0, 0.0, 19.27], [0.0, 2.03, 20.78], [1.76, 1.01, 22.3], [-0.02, 2.0, 25.59], [1.77, 1.01, 27.27], [1.69, 3.06, 28.62], [-0.0, 4.05, 6.53], [-0.01, 6.08, 8.04], [-1.76, 5.07, 9.56], [0.0, 6.08, 12.9], [-1.76, 5.07, 14.41], [0.0, 4.06, 15.92], [-1.76, 3.04, 19.27], [-1.76, 5.07, 20.78], [0.0, 4.06, 22.3], [-1.8, 5.08, 25.55], [-0.01, 4.04, 27.03], [-0.02, 6.08, 28.47], [-1.76, 7.09, 6.53], [-1.76, 9.12, 8.04], [-3.51, 8.11, 9.56], [-1.76, 9.13, 12.9], [-3.51, 8.11, 14.41], [-1.76, 7.1, 15.92], [-3.51, 6.08, 19.27], [-3.51, 8.11, 20.78], [-1.76, 7.1, 22.3], [-3.56, 8.13, 25.65], [-1.78, 7.18, 27.1], [-1.78, 9.12, 28.69], [5.27, 1.01, 6.53], [5.26, 3.04, 8.04], [3.51, 2.03, 9.56], [5.27, 3.04, 12.9], [3.51, 2.03, 14.41], [5.27, 1.01, 15.92], [3.51, 0.0, 19.27], [3.51, 2.03, 20.78], [5.27, 1.01, 22.3], [3.48, 2.03, 25.68], [5.19, 1.02, 27.22], [5.31, 3.03, 28.62], [3.51, 4.05, 6.53], [3.51, 6.08, 8.04], [1.76, 5.07, 9.56], [3.51, 6.08, 12.9], [1.76, 5.07, 14.41], [3.51, 4.06, 15.92], [1.76, 3.04, 19.27], [1.76, 5.07, 20.78], [3.51, 4.06, 22.3], [1.78, 5.06, 25.59], [3.51, 4.03, 27.27], [3.49, 6.09, 28.7], [1.76, 7.09, 6.53], [1.75, 9.12, 8.04], [0.0, 8.11, 9.56], [1.76, 9.13, 12.9], [0.0, 8.11, 14.41], [1.76, 7.1, 15.92], [0.0, 6.08, 19.27], [0.0, 8.11, 20.78], [1.76, 7.1, 22.3], [-0.03, 8.15, 25.58], [1.74, 7.11, 27.15], [1.71, 9.07, 28.61], [8.78, 1.01, 6.53], [8.78, 3.04, 8.04], [7.02, 2.03, 9.56], [8.78, 3.04, 12.9], [7.02, 2.03, 14.41], [8.78, 1.01, 15.92], [7.02, 0.0, 19.27], [7.02, 2.03, 20.78], [8.78, 1.01, 22.3], [7.0, 2.0, 25.6], [8.74, 1.0, 27.21], [-1.77, 3.07, 28.57], [7.02, 4.05, 6.53], [7.02, 6.08, 8.04], [5.27, 5.07, 9.56], [7.02, 6.08, 12.9], [5.27, 5.07, 14.41], [7.02, 4.06, 15.92], [5.27, 3.04, 19.27], [5.27, 5.07, 20.78], [7.02, 4.06, 22.3], [5.21, 5.09, 25.63], [6.97, 4.04, 27.06], [7.02, 6.06, 28.59], [5.27, 7.09, 6.53], [5.26, 9.12, 8.04], [3.51, 8.11, 9.56], [5.27, 9.13, 12.9], [3.51, 8.11, 14.41], [5.27, 7.1, 15.92], [3.51, 6.08, 19.27], [3.51, 8.11, 20.78], [5.27, 7.1, 22.3], [3.5, 8.1, 25.6], [5.22, 7.11, 27.27], [10.46, 0.03, 28.63], [0.91, 5.01, 41.38], [0.92, 0.46, 41.38], [2.23, 2.72, 41.38], [-0.41, 2.73, 41.46], [2.23, 1.21, 39.34], [-0.4, 1.22, 39.35], [0.9, 3.49, 39.35], [3.54, 3.5, 39.36], [0.91, 5.01, 37.3], [0.9, 0.45, 37.3], [2.22, 2.74, 37.3], [-0.4, 2.73, 37.3], [2.22, 1.21, 35.27], [-0.39, 1.22, 35.25], [0.91, 3.49, 35.26], [3.55, 3.49, 35.25], [0.93, 5.0, 33.2], [0.9, 0.46, 33.2], [2.21, 2.73, 33.24], [-0.41, 2.73, 33.18], [2.25, 1.21, 31.19], [-0.38, 1.19, 31.14], [0.93, 3.47, 31.15], [3.56, 3.49, 31.28], [-3.04, 7.29, 41.38], [7.5, 2.74, 41.38], [-1.73, 5.01, 41.38], [6.18, 5.02, 41.46], [-1.72, 3.49, 39.34], [6.18, 3.5, 39.35], [-3.05, 5.77, 39.35], [-0.42, 5.78, 39.36], [-3.04, 7.3, 37.3], [7.49, 2.73, 37.3], [-1.73, 5.02, 37.3], [6.19, 5.01, 37.3], [-1.72, 3.5, 35.26], [6.21, 3.5, 35.26], [-3.02, 5.75, 35.25], [-0.4, 5.77, 35.23], [-3.01, 7.28, 33.23], [7.49, 2.76, 33.2], [-1.74, 5.01, 33.19], [6.17, 5.01, 33.18], [-1.71, 3.49, 31.15], [6.17, 3.49, 31.15], [-3.04, 5.76, 31.16], [-0.4, 5.76, 31.18], [4.86, 2.73, 41.38], [-0.4, 7.3, 41.38], [6.18, 0.44, 41.38], [3.54, 0.45, 41.46], [0.91, 8.05, 39.34], [-1.72, 8.07, 39.35], [4.85, 1.21, 39.35], [7.49, 1.22, 39.36], [4.86, 2.73, 37.3], [-0.41, 7.3, 37.3], [6.17, 0.46, 37.3], [3.55, 0.45, 37.3], [0.91, 8.05, 35.26], [-1.7, 8.04, 35.26], [4.88, 1.2, 35.26], [7.5, 1.21, 35.24], [4.88, 2.72, 33.25], [-0.41, 7.31, 33.19], [6.17, 0.46, 33.21], [3.55, 0.45, 33.24], [0.92, 8.07, 31.16], [-1.71, 8.06, 31.17], [4.86, 1.21, 31.19], [7.53, 1.23, 31.23], [8.81, 0.45, 41.38], [3.55, 5.02, 41.38], [4.86, 7.29, 41.38], [2.22, 7.3, 41.46], [4.86, 5.77, 39.34], [2.23, 5.78, 39.35], [3.54, 8.05, 39.35], [-4.37, 8.06, 39.36], [8.81, 0.45, 37.3], [3.54, 5.01, 37.3], [4.86, 7.3, 37.3], [2.23, 7.29, 37.3], [4.87, 5.77, 35.26], [2.23, 5.77, 35.26], [3.55, 8.04, 35.25], [-4.35, 8.05, 35.24], [8.83, 0.44, 33.21], [3.53, 5.04, 33.23], [4.84, 7.29, 33.21], [2.22, 7.3, 33.2], [4.85, 5.77, 31.16], [2.25, 5.78, 31.16], [3.56, 8.05, 31.16], [-4.33, 8.02, 31.24]], "largest_force_eV_per_A": 0.036}, "notes_on_the_results": {"warnings": ["The Fermi level has reached r²SCAN's own conduction band, whose carriers hold it back, so the barriers are less sure. The edges are read just behind the relaxed atoms.", "A negative barrier's size isn't reliable, since the edges were corrected after the charge had settled, and the k-mesh misses the band's extremum. It means that there is little or no barrier, and that the other is about the gap."]}, "run_times": ["structure search with the learned potential PET-MAD and D3 (204 atoms): 196 s on 16 vCPUs (AMD EPYC).", "r²SCAN+rVV10 potentials and edges of a bulk crystal in our DFT code (6 atoms): 14 s on 16 vCPUs (Intel Xeon).", "HSE06 band edges of a bulk crystal in our DFT code (6 atoms): 8 s on 16 vCPUs (AMD EPYC).", "r²SCAN+rVV10 relaxation of a slab in our DFT code, 5 runs (96 to 204 atoms): 125 to 879 s each on 16 vCPUs (Intel Xeon).", "r²SCAN+rVV10 single point of a slab in our DFT code, 2 runs (204 atoms): 358 to 504 s each on 60 vCPUs (AMD EPYC, Intel Xeon).", "r²SCAN+rVV10 single point of a slab in our DFT code, 3 runs (96 to 108 atoms): 175 to 305 s each on 16 vCPUs (Intel Xeon)."]}